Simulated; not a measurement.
{"material": "R-3m Sb(0001) on I-42m Cu₂HgGeS₄(110)", "family": "metals on semiconductors and insulators", "design": {"substrate": "Cu2HgGeS4", "film": "Sb", "fit": 1}, "method": "One abrupt interface between two stoichiometric slabs in vacuum, at 0 K, with the film strained to the substrate. Indices are on the axes of each space group's standard setting. Each crystal was relaxed beforehand in r²SCAN+rVV10 in VASP. The learned potential PET-MAD ranked its faces and endings, and with D3 chose the arrangement, and but for magnetic metals and some other magnets set the film's thinning and inner displacements and each slab's far face, which DFT holds as they are. r²SCAN+rVV10 in our DFT code (PAW, 480 eV, dipole correction) relaxed up to 6 Å on each side of the interface, and the same atoms of each slab alone, for up to three pairs of endings. The values are those of the pair with the highest work of separation less the cost of its two cuts, which is the potential's less what the bare slabs gain in DFT. Band edges are those of the unstrained bulk crystals in HSE06, plus any spin–orbit shift from r²SCAN in VASP, lined up by the atoms' potentials in each slab's middle, and followed to the interface along any field there.", "check_against_measurements": {"summary": "The barriers were compared with published measurements on 249 pairs, whatever face was measured and with a pair's two barriers related by its measured gap, and were 0.45 eV off for electrons and 0.53 for holes (root mean square), with the largest misses on wide gaps. Their differences between two substrates under one metal beat predicting none, though for electrons only narrowly without the gaps of over 5 eV, but those between two metals on one substrate didn't: they were 0.44 eV off against 0.38, though 70% of those measured at 0.2 eV or more had the right sign. The works were compared with those of 62 pairs, mostly from liquid drops on ceramics or glass and then raised by 28% (the median by which the solid metals' calculated surface energies exceed their liquids' measured surface tensions), and were 0.76 J/m² too high on average, most of all on nitrides, SiC and diamond, and their differences were worse than predicting none (1.04 against 0.54 J/m²). The dipole is unchecked. Where two metals' barriers were calculated to differ by 0.65 eV or more, the measured difference was typically a third of that, so a ranking of metals is the calculation's, and may not hold in real contacts. The 25 electron barriers that were calculated at 0.6 eV or less, with 1.5 eV or more for holes, were 0.5 eV too low on average. About a fifth of the library was added after this comparison: most of its magnets, ordered alloys and semimetals, every crystal of over 24 atoms, and those with Pr, Nd or a noble gas. Eleven electron barriers with those metals, seven of them Cr's, were then 0.77 eV off, or 0.43 without Cr on BN, which was 2.2 eV too low. Three more were stopped unfinished.", "properties": {"electron barrier": {"bar": "missed, with an error in a change of substrate of 0.63 eV, against a bar of 0.40 and 1.31 for predicting no change", "least_change_taken_as_resolved": "0.65 eV"}, "hole barrier": {"bar": "missed, with an error in a change of substrate of 0.80 eV, against a bar of 0.40 and 1.71 for predicting no change", "least_change_taken_as_resolved": "0.8 eV"}}, "failed": {"a barrier's change between two metals on one substrate": "an error of 0.44 eV, against a bar of 0.40 and 0.38 for predicting no change", "work of separation": "an error in a change of 1.04 J/m², against a bar of 0.45 and 0.54 for predicting no change"}}, "known_limit": "Against measurements of liquid metals on crystals with a gap, this method's works of separation did worse than predicting no change. They are those of ideal, clean faces, and can be many times the measured ones, above all on diamond, SiC and nitrides. Our DFT code often warns that a k-mesh, which is shifted off Γ, lacks the crystal's symmetry. For 107 bulk crystals with that warning, the HSE06 gaps were within 0.1 eV of VASP's. Its effect on the slabs is untested.", "warnings": ["Spin–orbit coupling may close or invert Cu₂HgGeS₄'s gap, which these edges don't allow for, so they may be out by a few tenths of an eV.", "Nothing tests how far the two crystals would react in time, or whether this interface could be grown. Other faces, endings or oxygen contents can give very different values."], "caution": "Some of these results are doubtful; see the notes after them.", "substrate": {"formula": "Cu2HgGeS4", "space_group": "I-42m", "lattice_lengths_A": [5.491, 5.491, 10.44], "face": "(110)", "cells_in_the_ending": 1, "outer_planes_before_relaxing": "CuS, HgGeS₂ at 1.9 Å (the cut goes through a plane of Cu₂S₂, and leaves it partly filled, with CuS)", "on_the_relaxed_bare_face": "each element's outermost atom lies at a depth of 0.0 Å for S, 0.8 Å for Cu, 1.9 Å for Ge and 2.4 Å for Hg", "hse06_gap_eV": 1.08, "r2scan_rvv10_gap_without_spin_orbit_coupling_eV": 0.31, "spin_orbit_coupling_included": true, "bare_ionisation_energy_eV": 6.08, "bare_electron_affinity_eV": 5.0}, "film": {"formula": "Sb", "space_group": "R-3m", "lattice_lengths_A": [4.33, 4.33, 11.337], "face": "(0001)", "cells_in_the_ending": 1, "outer_planes_before_relaxing": "Sb, Sb at 1.5 Å", "note": "The lattice lengths are the unstrained crystal's, and the bare levels the strained film's.", "bare_work_function_eV": 4.58}, "fit": "7 cells of Sb(0001) on 3 of Cu₂HgGeS₄(110), with [10-10] along [1-10], in 121.6 Å² and 200 atoms; the film is strained by +3.5% and +3.3% in the plane and −4.7% along its normal", "values": {"electron_barrier_eV": 0.56, "hole_barrier_eV": 0.52, "work_of_separation_J_per_m2": 0.42, "shortest_distance_across_A": 2.48, "interface_dipole_eV": -0.98}, "standard_errors": {"electron_barrier_eV": 0.2, "hole_barrier_eV": 0.2, "interface_dipole_eV": 0.2}, "definitions": {"electron_barrier_eV": "The substrate's conduction edge less the Fermi level.", "hole_barrier_eV": "The Fermi level less the substrate's valence edge.", "work_of_separation_J_per_m2": "The energy to part the interface into two relaxed slabs, with the film still strained.", "shortest_distance_across_A": "The shortest distance between an atom of the substrate and one of the film.", "interface_dipole_eV": "How far joining raises the film's levels against the substrate's, from where a common vacuum level puts them.", "standard_errors": "Rough allowances for tied endings, a field in a slab, charge in r²SCAN's bands or a semimetal's gap on the k-mesh. They aren't statistical, and leave out the method's own error."}, "search": ["the learned potential PET-MAD, with D3's dispersion, relaxed 32 placings, and has a work of separation of 0.50 J/m² for this one", "Cu₂HgGeS₄ ends, before relaxing and in one cell of its face, in CuS, HgGeS₂ at 1.9 Å (the cut goes through a plane of Cu₂S₂, and leaves it partly filled, with CuS)", "Sb ends, before relaxing and in one cell of its face, in Sb, Sb at 1.5 Å"], "other_endings": [], "bonding": "shortest distance across 2.48 Å (Sb–S, the film's atom first); contacts within 1.17 times their covalent radii and 0.7 Å of both atoms' shortest: Sb–S 1.6 per nm² at 2.48–2.71 Å, Sb–Cu 2.5 per nm² at 2.53–2.63 Å, Sb–Hg 0.8 per nm² at 3.16 Å", "structure": {"cell_A": [[4.635, 6.231, 0.0], [-14.882, 6.231, 0.0], [0.0, 0.0, 50.4]], "symbols": "Cu S Hg Ge S S S Cu Cu S Hg Ge S S S Cu Cu S Hg Ge S S S Cu Cu S Hg Ge S S S Cu Cu S Hg Ge S S S Cu Cu S Hg Ge S S S Cu Cu S Hg Ge S S S Cu Cu S Hg Ge S S S Cu Cu S Hg Ge S S S Cu Cu S Hg Ge S S S Cu Cu S Hg Ge S S S Cu Cu S Hg Ge S S S Cu Cu S Hg Ge S S S Cu Cu S Hg Ge S S S Cu Cu S Hg Ge S S S Cu Cu S Hg Ge S S S Cu Cu S Hg Ge S S S Cu Cu S Hg Ge S S S Cu Sb Sb Sb Sb Sb Sb Sb Sb Sb Sb Sb Sb Sb Sb Sb Sb Sb Sb Sb Sb Sb Sb Sb Sb Sb Sb Sb Sb Sb Sb Sb Sb Sb Sb Sb Sb Sb Sb Sb Sb Sb Sb Sb Sb Sb Sb Sb Sb Sb Sb Sb Sb Sb Sb Sb Sb", "substrate_atoms": 144, "positions_from_the_learned_potential_A": [[-4.66, 6.71, 7.37], [-2.72, 6.94, 6.58], [-5.64, 9.33, 8.98], [-8.43, 6.24, 8.46], [-6.25, 6.87, 8.76], [-8.1, 4.01, 8.46], [-2.96, 7.06, 10.33], [-9.38, 9.37, 10.49], [-11.56, 6.19, 10.61], [-7.22, 10.18, 10.75], [-8.38, 6.23, 12.49], [-6.06, 9.35, 12.49], [-8.52, 3.67, 12.49], [-5.97, 7.1, 12.49], [-7.19, 10.19, 14.24], [-5.12, 6.23, 14.43], [-9.31, 9.35, 14.43], [-3.01, 7.08, 14.63], [-6.06, 9.35, 16.38], [-8.38, 6.23, 16.38], [-6.2, 6.79, 16.38], [-8.28, 3.98, 16.38], [-3.01, 7.08, 18.12], [-9.31, 9.35, 18.32], [-5.12, 6.23, 18.32], [-7.19, 10.19, 18.51], [-8.38, 6.23, 20.26], [-6.06, 9.35, 20.26], [-8.52, 3.67, 20.26], [-5.97, 7.1, 20.26], [-7.19, 10.19, 22.01], [-5.12, 6.23, 22.2], [-9.31, 9.35, 22.2], [-3.01, 7.08, 22.39], [-6.06, 9.35, 24.14], [-8.38, 6.23, 24.14], [-6.2, 6.79, 24.14], [-8.28, 3.98, 24.14], [-2.91, 6.99, 25.93], [-9.33, 9.3, 26.09], [-11.62, 6.27, 26.13], [-7.24, 10.21, 26.22], [-8.49, 6.43, 28.45], [-6.02, 9.21, 27.84], [-8.61, 3.89, 27.73], [-5.9, 7.03, 27.91], [-6.94, 9.75, 29.77], [-2.82, 9.22, 29.38], [-11.17, 6.71, 7.37], [-9.23, 6.94, 6.58], [-12.14, 9.33, 8.98], [4.58, 6.24, 8.46], [-12.76, 6.87, 8.76], [-9.97, 10.24, 8.46], [-9.47, 7.06, 10.33], [-1.0, 3.14, 10.49], [1.45, 6.19, 10.61], [1.16, 3.95, 10.75], [-14.88, 6.23, 12.49], [-12.56, 9.35, 12.49], [-10.39, 9.9, 12.49], [-12.47, 7.1, 12.49], [1.18, 3.96, 14.24], [-11.63, 6.23, 14.43], [-0.94, 3.12, 14.43], [-9.51, 7.08, 14.63], [-12.56, 9.35, 16.38], [-14.88, 6.23, 16.38], [-12.7, 6.79, 16.38], [-10.16, 10.22, 16.38], [-9.51, 7.08, 18.12], [-0.94, 3.12, 18.32], [-11.63, 6.23, 18.32], [1.18, 3.96, 18.51], [0.0, 0.0, 20.26], [-12.56, 9.35, 20.26], [-10.39, 9.9, 20.26], [-12.47, 7.1, 20.26], [1.18, 3.96, 22.01], [-11.63, 6.23, 22.2], [-0.94, 3.12, 22.2], [-9.51, 7.08, 22.39], [-12.56, 9.35, 24.14], [0.0, 0.0, 24.14], [-12.7, 6.79, 24.14], [-10.16, 10.22, 24.14], [-9.48, 7.05, 25.93], [-0.98, 3.15, 26.15], [1.27, 6.29, 26.17], [1.18, 3.96, 26.23], [-14.58, 6.18, 27.73], [2.29, 3.09, 27.96], [-10.38, 9.91, 28.08], [-12.35, 7.1, 28.16], [1.14, 4.02, 29.62], [-8.96, 8.86, 29.42], [1.84, 6.71, 7.37], [-0.85, 0.71, 6.58], [-3.77, 3.1, 8.98], [-1.93, 6.24, 8.46], [0.25, 6.87, 8.76], [-1.59, 4.01, 8.46], [-1.09, 0.83, 10.33], [-2.87, 9.37, 10.49], [-5.05, 6.19, 10.61], [-5.35, 3.95, 10.75], [-1.87, 6.23, 12.49], [-4.19, 3.12, 12.49], [-2.01, 3.67, 12.49], [0.54, 7.1, 12.49], [-5.32, 3.96, 14.24], [1.38, 6.23, 14.43], [-2.81, 9.35, 14.43], [-1.14, 0.84, 14.63], [-4.19, 3.12, 16.38], [-1.87, 6.23, 16.38], [0.31, 6.79, 16.38], [-1.78, 3.98, 16.38], [-1.14, 0.84, 18.12], [-7.44, 3.12, 18.32], [1.38, 6.23, 18.32], [-5.32, 3.96, 18.51], [-1.87, 6.23, 20.26], [-4.19, 3.12, 20.26], [-2.01, 3.67, 20.26], [0.54, 7.1, 20.26], [-5.32, 3.96, 22.01], [1.38, 6.23, 22.2], [-7.44, 3.12, 22.2], [-1.14, 0.84, 22.39], [-4.19, 3.12, 24.14], [-1.87, 6.23, 24.14], [0.31, 6.79, 24.14], [-1.78, 3.98, 24.14], [-1.18, 0.85, 25.91], [-2.76, 9.22, 26.01], [-5.03, 6.18, 26.02], [-5.33, 3.93, 26.22], [-2.69, 6.67, 29.01], [-4.15, 2.98, 27.91], [-2.17, 4.01, 27.93], [0.54, 7.08, 28.14], [-5.5, 4.04, 29.48], [-0.86, 3.11, 29.42], [-9.42, 9.54, 43.82], [-11.99, 9.83, 42.39], [-10.96, 7.46, 40.14], [-13.53, 7.76, 38.71], [-11.98, 9.84, 36.56], [-10.95, 7.44, 35.14], [-9.25, 9.67, 33.02], [-11.98, 9.82, 31.57], [1.87, 5.98, 43.82], [-0.7, 6.27, 42.39], [0.33, 3.9, 40.14], [-2.24, 4.2, 38.71], [-0.69, 6.28, 36.56], [0.31, 3.91, 35.13], [1.88, 5.97, 32.94], [-0.7, 6.29, 31.39], [-13.53, 7.76, 43.82], [-1.22, 1.82, 42.39], [-10.44, 11.91, 40.14], [1.87, 5.98, 38.71], [-1.21, 1.83, 36.56], [-10.44, 11.88, 35.12], [-13.52, 7.84, 33.08], [-1.12, 1.74, 31.52], [-1.72, 8.65, 43.82], [-4.29, 8.94, 42.39], [-3.26, 6.57, 40.14], [-5.83, 6.87, 38.71], [-4.28, 8.95, 36.56], [-3.29, 6.58, 35.13], [-1.84, 8.44, 33.06], [-4.28, 8.96, 31.46], [-2.24, 4.2, 43.82], [-4.81, 4.49, 42.39], [-3.78, 2.12, 40.14], [-1.72, 8.65, 38.71], [-4.8, 4.5, 36.56], [-3.79, 2.11, 35.14], [-1.97, 4.15, 32.94], [-4.79, 4.3, 31.84], [-9.94, 5.09, 43.82], [-12.51, 5.38, 42.39], [-6.85, 9.24, 40.14], [-9.42, 9.54, 38.71], [-12.5, 5.39, 36.56], [-6.91, 9.24, 35.06], [-10.0, 5.13, 32.93], [-12.55, 5.55, 31.53], [-5.83, 6.87, 43.82], [-8.4, 7.16, 42.39], [-7.37, 4.79, 40.14], [-9.94, 5.09, 38.71], [-8.39, 7.17, 36.56], [-7.38, 4.79, 35.13], [-5.88, 6.91, 32.8], [-8.53, 7.16, 31.39]], "relaxed_positions_A": [[-4.66, 6.71, 7.37], [-2.72, 6.94, 6.58], [-5.64, 9.33, 8.98], [-8.43, 6.24, 8.46], [-6.25, 6.87, 8.76], [-8.1, 4.01, 8.46], [-2.96, 7.06, 10.33], [-9.38, 9.37, 10.49], [-11.56, 6.19, 10.61], [-7.22, 10.18, 10.75], [-8.38, 6.23, 12.49], [-6.06, 9.35, 12.49], [-8.52, 3.67, 12.49], [-5.97, 7.1, 12.49], [-7.19, 10.19, 14.24], [-5.12, 6.23, 14.43], [-9.31, 9.35, 14.43], [-3.01, 7.08, 14.63], [-6.06, 9.35, 16.38], [-8.38, 6.23, 16.38], [-6.2, 6.79, 16.38], [-8.28, 3.98, 16.38], [-3.01, 7.08, 18.12], [-9.31, 9.35, 18.32], [-5.12, 6.23, 18.32], [-7.19, 10.19, 18.51], [-8.38, 6.23, 20.26], [-6.06, 9.35, 20.26], [-8.52, 3.67, 20.26], [-5.97, 7.1, 20.26], [-7.19, 10.19, 22.01], [-5.12, 6.23, 22.2], [-9.31, 9.35, 22.2], [-3.01, 7.08, 22.39], [-6.06, 9.35, 24.14], [-8.38, 6.23, 24.14], [-6.2, 6.79, 24.14], [-8.28, 3.98, 24.14], [-2.91, 6.98, 25.95], [-9.33, 9.32, 26.08], [-11.62, 6.28, 26.11], [-7.24, 10.21, 26.22], [-8.38, 6.41, 28.35], [-6.03, 9.25, 27.84], [-8.59, 3.87, 27.75], [-5.88, 7.05, 27.93], [-6.94, 9.78, 29.77], [-2.85, 9.1, 29.38], [-11.17, 6.71, 7.37], [-9.23, 6.94, 6.58], [-12.14, 9.33, 8.98], [4.58, 6.24, 8.46], [-12.76, 6.87, 8.76], [-9.97, 10.24, 8.46], [-9.47, 7.06, 10.33], [-1.0, 3.14, 10.49], [1.45, 6.19, 10.61], [1.16, 3.95, 10.75], [-14.88, 6.23, 12.49], [-12.56, 9.35, 12.49], [-10.39, 9.9, 12.49], [-12.47, 7.1, 12.49], [1.18, 3.96, 14.24], [-11.63, 6.23, 14.43], [-0.94, 3.12, 14.43], [-9.51, 7.08, 14.63], [-12.56, 9.35, 16.38], [-14.88, 6.23, 16.38], [-12.7, 6.79, 16.38], [-10.16, 10.22, 16.38], [-9.51, 7.08, 18.12], [-0.94, 3.12, 18.32], [-11.63, 6.23, 18.32], [1.18, 3.96, 18.51], [0.0, 0.0, 20.26], [-12.56, 9.35, 20.26], [-10.39, 9.9, 20.26], [-12.47, 7.1, 20.26], [1.18, 3.96, 22.01], [-11.63, 6.23, 22.2], [-0.94, 3.12, 22.2], [-9.51, 7.08, 22.39], [-12.56, 9.35, 24.14], [0.0, 0.0, 24.14], [-12.7, 6.79, 24.14], [-10.16, 10.22, 24.14], [-9.48, 7.05, 25.94], [-0.99, 3.14, 26.14], [1.25, 6.27, 26.16], [1.17, 3.95, 26.23], [-14.56, 6.14, 27.69], [2.27, 3.08, 27.96], [-10.39, 9.88, 28.07], [-12.35, 7.09, 28.15], [1.12, 4.03, 29.6], [-8.94, 8.83, 29.41], [1.84, 6.71, 7.37], [-0.85, 0.71, 6.58], [-3.77, 3.1, 8.98], [-1.93, 6.24, 8.46], [0.25, 6.87, 8.76], [-1.59, 4.01, 8.46], [-1.09, 0.83, 10.33], [-2.87, 9.37, 10.49], [-5.05, 6.19, 10.61], [-5.35, 3.95, 10.75], [-1.87, 6.23, 12.49], [-4.19, 3.12, 12.49], [-2.01, 3.67, 12.49], [0.54, 7.1, 12.49], [-5.32, 3.96, 14.24], [1.38, 6.23, 14.43], [-2.81, 9.35, 14.43], [-1.14, 0.84, 14.63], [-4.19, 3.12, 16.38], [-1.87, 6.23, 16.38], [0.31, 6.79, 16.38], [-1.78, 3.98, 16.38], [-1.14, 0.84, 18.12], [-7.44, 3.12, 18.32], [1.38, 6.23, 18.32], [-5.32, 3.96, 18.51], [-1.87, 6.23, 20.26], [-4.19, 3.12, 20.26], [-2.01, 3.67, 20.26], [0.54, 7.1, 20.26], [-5.32, 3.96, 22.01], [1.38, 6.23, 22.2], [-7.44, 3.12, 22.2], [-1.14, 0.84, 22.39], [-4.19, 3.12, 24.14], [-1.87, 6.23, 24.14], [0.31, 6.79, 24.14], [-1.78, 3.98, 24.14], [-1.19, 0.83, 25.92], [-2.75, 9.23, 26.0], [-5.04, 6.19, 26.04], [-5.32, 3.92, 26.23], [-2.56, 6.58, 28.97], [-4.17, 2.96, 27.92], [-2.16, 3.95, 27.96], [0.53, 7.06, 28.14], [-5.57, 4.01, 29.47], [-0.85, 3.07, 29.45], [-9.41, 9.54, 43.91], [-11.98, 9.83, 42.48], [-10.95, 7.46, 40.23], [-13.52, 7.75, 38.8], [-11.97, 9.83, 36.66], [-10.94, 7.45, 35.22], [-9.27, 9.66, 33.07], [-11.96, 9.84, 31.57], [1.88, 5.98, 43.91], [-0.69, 6.27, 42.48], [0.34, 3.9, 40.23], [-2.23, 4.19, 38.8], [-0.68, 6.27, 36.66], [0.33, 3.9, 35.19], [1.9, 5.96, 33.0], [-0.64, 6.32, 31.47], [-13.52, 7.76, 43.91], [-1.21, 1.82, 42.48], [-10.43, 11.91, 40.23], [1.89, 5.97, 38.8], [-1.2, 1.82, 36.66], [-10.44, 11.9, 35.21], [-13.48, 7.87, 33.14], [-1.08, 1.77, 31.6], [-1.71, 8.65, 43.91], [-4.28, 8.94, 42.48], [-3.25, 6.57, 40.23], [-5.82, 6.86, 38.8], [-4.27, 8.94, 36.66], [-3.27, 6.59, 35.22], [-1.78, 8.53, 33.09], [-4.26, 8.98, 31.5], [-2.23, 4.2, 43.91], [-4.8, 4.49, 42.48], [-3.77, 2.12, 40.23], [-1.7, 8.64, 38.8], [-4.79, 4.49, 36.66], [-3.78, 2.12, 35.21], [-1.91, 4.17, 33.04], [-4.73, 4.35, 31.78], [-9.93, 5.09, 43.91], [-12.5, 5.38, 42.48], [-6.84, 9.24, 40.23], [-9.41, 9.53, 38.8], [-12.49, 5.38, 36.66], [-6.9, 9.25, 35.13], [-9.98, 5.14, 32.98], [-12.54, 5.57, 31.59], [-5.82, 6.87, 43.91], [-8.39, 7.16, 42.48], [-7.36, 4.79, 40.23], [-9.93, 5.08, 38.8], [-8.38, 7.16, 36.66], [-7.37, 4.78, 35.21], [-5.87, 6.91, 32.8], [-8.51, 7.22, 31.45]], "largest_force_eV_per_A": 0.025}, "notes_on_the_results": {"warnings": ["Cu₂HgGeS₄'s bare levels, and so the dipole, are those of its partly filled plane, and may be far from a real surface's. So may the line-up, where the crystals hardly bond.", "The Fermi level has reached r²SCAN's own valence band, whose carriers hold it back, so the barriers are less sure. The edges are read just behind the relaxed atoms.", "Sb has few states at its Fermi level, which its faces, strain or doping can therefore move, and it's calculated without spin–orbit coupling.", "The joined cell has rearranged, moving an atom of Hg in Cu₂HgGeS₄ by 1.2 Å, and another search could end elsewhere."]}, "run_times": ["structure search with the learned potential PET-MAD and D3 (200 atoms): 390 s on 16 vCPUs (AMD EPYC).", "r²SCAN+rVV10 potentials and edges of a bulk crystal in our DFT code (8 atoms): 6 s on 16 vCPUs (AMD EPYC).", "HSE06 band edges of a bulk crystal in our DFT code (8 atoms): 14 s on 16 vCPUs (AMD EPYC).", "r²SCAN+rVV10 relaxation of a slab in our DFT code, 3 runs (56 to 200 atoms): 37 to 605 s each on 16 vCPUs (AMD EPYC, Intel Xeon).", "r²SCAN+rVV10 single point of a slab in our DFT code (200 atoms): 346 s on 60 vCPUs (Intel Xeon).", "r²SCAN+rVV10 single point of a slab in our DFT code, 2 runs (56 to 144 atoms): 63 to 316 s each on 16 vCPUs (AMD EPYC, Intel Xeon)."]}